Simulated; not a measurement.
{"formula": "CaS2O7", "space_group": "P-1", "property": "orbital make-up of the electronic states", "method": {"name": "r²SCAN, with Löwdin's projections of the states", "program": "our DFT code", "known_error": "In our tests on 61 crystals, our DFT code and VASP agreed within 0.05 eV on a centre and 1 point on a share nine times in ten, but another choice of orbitals often changes a share by 10 to 60% of itself, and typically moves a centre by 0.1 eV, or by 0.3 for an early metal's d and 0.7 for a metal's p."}, "notes": ["Our DFT code projects the states on free atoms' orbitals, made orthogonal by Löwdin's method, and our own script averages over energy, so counts and shares are approximate.", "A shell's centre is the mean energy of the middle 80% of its filled states, over all its element's atoms, and its marks are the means around their 10% and 90% points. Its count includes its share of the bonds, so a formally empty shell has one too.", "Energies are from the valence-band top, and states are counted down to −12 eV. A shell may have gaps between its marks, so its centre is a mean and needn't be a level. Weight in a distant band can pull a mark far out, and the centre too.", "The shares of the highest filled and the lowest empty state are means over any states that are degenerate with them. Those within 0.3 eV can differ, since a flatter band nearby can outweigh that state.", "The empty d shell of Ca is projected on for the shares, and not for the counts.", "The d shell of Ca is wide enough to take in part of the neighbours' states, so its weight in the filled states can be too high.", "The remaining notes are on the crystal's structure and ground state.", "The gap in r²SCAN is typically 20 to 30% too narrow, by our tests."], "caution": "Some of these results are doubtful; see the notes after them.", "values": {"filled_shells": {"S 3p": {"electrons_per_atom": 1.3, "centre_eV": -6.11, "lower_mark_eV": -10.4, "upper_mark_eV": -3.2}, "O 2p": {"electrons_per_atom": 4.9, "centre_eV": -2.7, "lower_mark_eV": -6.6, "upper_mark_eV": -0.3}}, "shares_within_0.3_eV_of_the_valence_band_top_percent": {"O 2p": 98, "Ca 3d": 1, "the rest": 1}, "shares_within_0.3_eV_of_the_conduction_band_bottom_percent": {"O 2p": 11, "Ca 3d": 7, "S 3p": 4, "the rest": 77}, "shares_of_the_highest_filled_state_percent": {"O 2p": 99, "the rest": 1}, "shares_of_the_lowest_empty_state_percent": {"O 2p": 9, "Ca 3d": 6, "S 3p": 3, "the rest": 82}}, "structure": {"cell": {"a": 5.326, "b": 7.435, "c": 9.003, "alpha": 92.86, "beta": 96.16, "gamma": 107.71}, "sites": [["Ca", "1a", 0, 0, 0], ["Ca", "1h", 0.5, 0.5, 0.5], ["S", "2i", 0.0013, 0.3589, 0.7358], ["S", "2i", 0.3476, 0.7396, 0.8136], ["O", "2i", 0.0806, 0.7938, 0.1697], ["O", "2i", 0.1459, 0.8323, 0.8194], ["O", "2i", 0.1517, 0.3217, 0.6198], ["O", "2i", 0.2071, 0.5634, 0.3162], ["O", "2i", 0.2116, 0.5225, 0.8563], ["O", "2i", 0.4251, 0.7237, 0.6654], ["O", "2i", 0.4338, 0.194, 0.0669]], "relaxed_in": "r²SCAN", "starting_structure": "a guess, made by putting other elements into another crystal's structure, and relaxing or resizing it with learned potentials"}, "ground_state": {"method": "r²SCAN", "program": "our DFT code", "energy_above_hull_meV_per_atom": 0, "magnetic_order": "none"}, "notes_on_the_results": {"notes": ["What a shell has below the lowest energy that is counted, as in the 2s bands of N, O and F, is left out, so its count can be short. That limit may run through a band here, so the marks and centres of S 3p may depend on it.", "The rest of the states lies in shells that aren't named, such as most elements' outer s, or in no orbital, as between the atoms. At the conduction-band bottom it is so large that the named shells are a poor description. Most metals' empty p shells aren't projected on, so their neighbours' counts and shares take in part of that weight."]}, "run_times": {"this_property": ["Our DFT code, r²SCAN single point with density of states, 2 runs (20 atoms, 60 k-points, 616-point k-mesh for the density of states): 49 to 57 s each on 16 vCPUs (AMD EPYC).", "Of these, the runs added for the analysis of the shells (methods run: r²SCAN) used 13 vCPU-minutes.", "Of these, the runs added for the analysis of the band edges (methods run: r²SCAN) used 15 vCPU-minutes.", "A calculation may also rest on runs that weren't added for it."]}}